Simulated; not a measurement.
{"title": "Ordered monolayers of R–OH (R = octyl) on bare β-Ga₂O₃(010)", "method": "Plane-wave PAW DFT in VASP 6.6.1, at 0 K with no vibrations. rev-vdW-DF2 relaxed the structures, and r²SCAN+rVV10, optB88-vdW and BEEF-vdW are single points on those. The three vdW-DFs use VASP's recommended PAW datasets at 500 eV, and r²SCAN+rVV10 harder ones at 600 eV. The single points have real-space projectors, a dipole correction and on a metal a finer mesh of k-points than the relaxations. Smearing is Gaussian, of 0.15 eV on a metal and otherwise 0.03, and energies are extrapolated to none. At each density, rigid molecules with extended chains were packed from random starts, the learned potential PET-MAD-S with D3 relaxed and varied the best of those, and DFT relaxed the lowest few. The free molecule is the lowest of up to four conformers, with its chain extended. A second search on the potential began from the lowest arrangements of the heads and their protons that it had found with ethyl tails. Where a layer seemed to lie too high it had a further start, which was built from a like layer with another tail or on a like face, or came from a longer search on the potential.", "known_errors": "This kind of calculation missed our marks against measured monolayers, each of which was compared at its measured density, or else at the one with the lowest energy per molecule. For 33 layers the change of work function was off by 0.5 to 0.6 eV (69 to 87%, by the functional), mostly too negative, which is about as poor as guessing one value. Only 8 of those were measured from a clean face, and there rev-vdW-DF2 was off by 0.4 eV (56%). The tilts of 22 were off by 23° (109%), mostly too large. The thicknesses of 13 were off by 18%, and the densities of 18 by 19%, both mostly too small. The energies are unchecked. A second, harder search of 55 random layers found a packing over 0.1 eV lower for 3 of them, by up to 0.3 eV (16%). It moved their changes of work function, which depend strongly on the packing, by about 0.14 eV (12%) on average, and by up to 1.6 eV. Finer k-points moved 16 layers' energies by at most 0.02 eV (0.3% on average). The layer is a perfect crystal with at most three molecules in its cell, on a flat face. So small a cell can space the heads unevenly, which overstates a layer's crowding. A real layer has disordered chains, domains and pinholes, and may rebuild the face, as thiolates do on Cu, Ag and Au by binding adatoms. The search started from the stated form of the head, with acidic protons free to move, so another form may be lower. No barrier to forming the layer, or to its falling apart, was calculated. The energies leave out the entropy that a gas loses on binding, and any solvent, so they don't by themselves say which density forms. ", "face": {"name": "bare β-Ga₂O₃(010)", "made": "The slab was cut from the bulk crystal, with 6 planes, of which the lowest 2 are held. Its back is bare and relaxed. It keeps the lattice constants of r²SCAN+rVV10, and was relaxed again in each layer's own cell.", "known_error": "The values are for the face as it was prepared, unless a doubt says otherwise. "}, "molecule": {"formula": "C₈H₁₈O", "smiles": "OCCCCCCCC", "R": "octyl"}, "equation": "R–OH → RO* + H*", "notation": "* marks what is on the face, and a negative energy is downhill from the clean face and the gas. The H* is on one of the face's anions. A tilt is from the face's normal, and the thickness runs from the clean face's highest atom to each molecule's highest, both other than H, and is averaged over the cell's molecules. The change of work function is that of the vacuum level over the face, against that under the slab. It leaves out band bending.", "layers": [{"molecules_per_nm²": 4.37, "area_per_molecule_Å²": 22.9, "molecules_in_the_cell": 3, "k_points": "2×3", "energy_per_area_in_rev-vdW-DF2_eV_per_nm²": -10.3, "tilt_of_each_tail_degrees": [40, 37, 37], "thickness_Å": 9.1, "gauche_bonds_within_the_cell's_tails": 0, "each_molecule's_bonds_to_the_face_Å": ["O–Ga 1.91", "O–Ga 1.89", "O–Ga 1.95, O–Ga 1.96"], "packings_relaxed_with_the_potential": 428, "DFT's_other_packings_above_it_eV_per_molecule": [0.01, 0.15]}, {"molecules_per_nm²": 2.91, "area_per_molecule_Å²": 34.4, "molecules_in_the_cell": 2, "k_points": "2×3", "energy_per_area_in_rev-vdW-DF2_eV_per_nm²": -7.4, "tilt_of_each_tail_degrees": [56, 67], "thickness_Å": 6.9, "gauche_bonds_within_the_cell's_tails": 0, "each_molecule's_bonds_to_the_face_Å": ["O–Ga 1.88", "O–Ga 1.92, O–Ga 2.01"], "packings_relaxed_with_the_potential": 387, "DFT's_other_packings_above_it_eV_per_molecule": [0.06, 0.07, 0.08, 0.13]}, {"molecules_per_nm²": 1.46, "area_per_molecule_Å²": 68.7, "molecules_in_the_cell": 1, "k_points": "2×3", "energy_per_area_in_rev-vdW-DF2_eV_per_nm²": -4.5, "tilt_of_each_tail_degrees": [82], "thickness_Å": 3.8, "gauche_bonds_within_the_cell's_tails": 0, "each_molecule's_bonds_to_the_face_Å": ["O–Ga 1.83"], "packings_relaxed_with_the_potential": 210, "DFT's_other_packings_above_it_eV_per_molecule": [0.0, 0.08], "notes_on_the_results": {"doubts": ["One of the face's O has moved by 2.1 Å under the layer, and the values include that change of the face."]}}], "between_the_densities": {"molecules_per_nm²_with_the_lowest_energy_per_molecule": {"rev-vdW-DF2": 1.46, "r²SCAN+rVV10": 1.46, "optB88-vdW": 1.46, "BEEF-vdW": 1.46}, "one_density_is_within_0.05_eV_of_the_lowest_in_every_method": true, "energy_of_each_added_molecule_eV": {"from 1.46 to 2.91 per nm²": {"rev-vdW-DF2": -2.0, "BEEF-vdW": -1.4}, "from 2.91 to 4.37 per nm²": {"rev-vdW-DF2": -2.0, "r²SCAN+rVV10": -2.1, "BEEF-vdW": -1.5}}, "note": "An added molecule's energy is a small difference between two layers, which magnifies their errors several times."}, "structure_of_one_layer": {"molecules_per_nm²": 4.37, "cell_Å": [[2.884, 11.854, 0.0], [-5.797, 0.0, 0.0], [0.0, 0.0, 36.0]], "atoms_Å": ["Ga -2.88 7.38 1.37 held", "Ga -0.05 4.48 1.37 held", "Ga 1.46 10.06 1.40 held", "Ga -4.38 1.80 1.40 held", "O -1.26 7.88 1.00 held", "O -1.66 3.98 1.00 held", "O 1.37 8.22 1.04 held", "O -4.30 3.64 1.04 held", "O -4.34 0.07 1.01 held", "O 1.42 11.79 1.01 held", "Ga -1.46 0.98 2.49 held", "Ga -1.47 10.88 2.49 held", "Ga -2.79 4.06 2.47 held", "Ga -0.13 7.80 2.47 held", "O 0.07 2.01 2.72 held", "O -2.99 9.85 2.72 held", "O -2.98 2.07 2.68 held", "O 0.05 9.79 2.68 held", "O 0.10 5.85 2.57 held", "O -3.03 6.01 2.57 held", "Ga -2.92 6.96 4.20", "Ga -0.00 4.92 4.21", "Ga 1.55 9.96 4.27", "Ga -4.49 1.90 4.28", "O -1.29 7.80 4.10", "O -1.63 4.06 4.09", "O 1.31 7.99 4.14", "O -4.24 3.87 4.15", "O -4.32 -0.01 4.14", "O -1.50 0.02 4.15", "Ga -1.50 1.01 5.71", "Ga -1.44 10.84 5.70", "Ga -2.80 4.02 5.63", "Ga -0.11 7.84 5.65", "O 0.10 1.93 5.80", "O -3.03 9.93 5.79", "O -3.05 2.06 5.72", "O 0.11 9.80 5.71", "O 0.05 5.93 5.73", "O -2.99 5.92 5.71", "Ga -2.96 6.88 7.28", "Ga 0.01 5.01 7.35", "Ga 1.61 9.91 7.35", "Ga -4.55 1.94 7.36", "O -1.39 7.82 7.18", "O -1.55 4.05 7.15", "O 1.35 7.97 7.20", "O -4.29 3.90 7.26", "O -1.41 11.87 7.29", "O -1.53 -0.02 7.29", "Ga -1.79 0.99 8.81", "Ga -1.16 10.84 8.81", "Ga -2.67 4.01 8.66", "Ga -0.31 7.82 8.72", "O -0.09 1.76 8.95", "O -2.86 10.09 8.96", "O -3.16 2.19 8.69", "O 0.21 9.64 8.66", "O 0.20 6.04 8.89", "O -3.13 5.85 8.87", "O -1.61 8.13 10.08", "C -1.38 8.40 11.46", "C 0.09 8.51 11.88", "C 0.19 8.92 13.35", "C 1.62 9.00 13.89", "C 1.68 9.46 15.35", "C 3.09 9.54 15.92", "C 3.13 10.02 17.37", "C 4.55 10.09 17.93", "H -1.89 9.36 11.72", "H -1.88 7.62 12.07", "H 0.60 9.25 11.24", "H 0.59 7.53 11.71", "H -0.39 8.22 13.97", "H -0.29 9.91 13.48", "H 2.11 8.01 13.80", "H 2.22 9.69 13.26", "H 1.19 10.46 15.43", "H 1.07 8.79 15.97", "H 3.57 8.55 15.84", "H 3.70 10.22 15.29", "H 2.65 11.01 17.44", "H 2.52 9.34 18.00", "H 5.04 9.10 17.93", "H 5.18 10.77 17.33", "H 4.56 10.46 18.97", "O 4.39 3.72 10.04", "C 4.47 4.51 11.23", "C 5.85 4.41 11.85", "C 5.87 4.96 13.28", "C 7.27 5.00 13.90", "C 7.27 5.48 15.35", "C 8.66 5.53 15.98", "C 8.66 6.01 17.43", "C 10.06 6.05 18.04", "H 4.24 5.57 10.99", "H 3.71 4.15 11.96", "H 6.58 4.96 11.22", "H 6.17 3.35 11.86", "H 5.21 4.34 13.91", "H 5.44 5.98 13.29", "H 7.72 3.99 13.85", "H 7.92 5.65 13.29", "H 6.80 6.48 15.41", "H 6.62 4.81 15.96", "H 9.12 4.53 15.92", "H 9.31 6.19 15.37", "H 8.20 7.01 17.48", "H 8.01 5.35 18.03", "H 10.51 5.04 18.06", "H 10.73 6.69 17.45", "H 10.05 6.43 19.07", "O -2.88 -0.06 10.06", "C -3.15 0.57 11.34", "C -1.83 0.68 12.07", "C -1.91 1.19 13.51", "C -0.53 1.23 14.16", "C -0.52 1.70 15.62", "C 0.88 1.74 16.22", "C 0.90 2.17 17.69", "C 2.32 2.22 18.27", "H -3.62 1.56 11.18", "H -3.86 -0.08 11.88", "H -1.16 1.35 11.49", "H -1.35 -0.32 12.07", "H -2.59 0.55 14.10", "H -2.35 2.21 13.52", "H -0.08 0.22 14.11", "H 0.14 1.89 13.57", "H -0.98 2.71 15.68", "H -1.17 1.03 16.22", "H 1.35 0.74 16.13", "H 1.51 2.43 15.63", "H 0.43 3.16 17.79", "H 0.28 1.47 18.29", "H 2.80 1.23 18.23", "H 2.95 2.92 17.71", "H 2.32 2.55 19.32", "H -2.64 9.22 9.45", "H -4.20 5.94 9.03", "H -0.30 2.62 9.46"]}, "run_times": ["rev-vdW-DF2 relaxation of a molecule in VASP, with the learned potential PET-MAD-S choosing the steps, 2 runs (27 atoms): 233 to 370 s each on 32 vCPUs (AMD EPYC).", "single points of a molecule in VASP, in rev-vdW-DF2, optB88-vdW, BEEF-vdW (27 atoms): 374 s on 32 vCPUs (AMD EPYC).", "single points of a molecule in VASP, in r²SCAN+rVV10 (27 atoms): 314 s on 32 vCPUs (Intel Xeon).", "search over packings with the learned potential PET-MAD-S and D3, 13 runs (78 to 141 atoms): 497 to 1,896 s each on 32 vCPUs (AMD EPYC, Intel Xeon).", "rev-vdW-DF2 relaxation in VASP, with the learned potential PET-MAD-S choosing the steps, 15 runs (60 to 141 atoms): 493 to 1,143 s each on 32 vCPUs (AMD EPYC, Intel Xeon).", "single points in VASP, in rev-vdW-DF2, optB88-vdW, BEEF-vdW, 4 runs (60 to 141 atoms): 710 to 1,590 s each on 32 vCPUs (AMD EPYC, Intel Xeon).", "single points in VASP, in r²SCAN+rVV10, 4 runs (60 to 141 atoms): 2,019 to 3,969 s each on 32 vCPUs (AMD EPYC, Intel Xeon).", "single points in VASP, in rev-vdW-DF2, with spin, 3 runs (87 to 141 atoms): 340 to 908 s each on 32 vCPUs (AMD EPYC, Intel Xeon).", "search over packings with the learned potential PET-MAD-S and D3, 7 runs (69 to 87 atoms): 211 to 572 s each on 16 vCPUs (AMD EPYC, Intel Xeon)."]}